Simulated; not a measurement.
{"material": "P4₂/nmc HfO₂(001) on P2/c ScNbO₄(010)", "family": "junctions of semiconductors and insulators", "design": {"substrate": "ScNbO4", "film": "HfO2 P4_2/nmc", "fit": 1}, "method": "One abrupt interface between two stoichiometric slabs in vacuum, at 0 K, with the film strained to the substrate. Indices are on the axes of each space group's standard setting. Each crystal was relaxed beforehand in r²SCAN+rVV10 in VASP. The learned potential PET-MAD ranked its faces and endings, and with D3 chose the arrangement, and but for magnetic metals and some other magnets set the film's thinning and inner displacements and each slab's far face, which DFT holds as they are. r²SCAN+rVV10 in our DFT code (PAW, 480 eV, dipole correction) relaxed up to 6 Å on each side of the interface, and the same atoms of each slab alone, for up to three pairs of endings. The values are those of the pair with the highest work of separation less the cost of its two cuts, which is the potential's less what the bare slabs gain in DFT. Band edges are those of the unstrained bulk crystals in HSE06, plus any spin–orbit shift from r²SCAN in VASP, lined up by the atoms' potentials in each slab's middle, and followed to the interface along any field there.", "check_against_measurements": {"summary": "The valence offsets were compared with published measurements on 103 pairs, whatever face was measured, and the conduction offsets on 40, many of them derived from measured gaps. They were 0.91 and 0.93 eV off (root mean square). Half of the valence offsets were within 0.38 eV, but 19 missed by over 1 eV, and the worst by 3.9 eV. Sorted afterwards, those with a face that is said to be made neutral by a partly filled plane, or with a warning of a field, did no better than predicting no change, and those with a gap of over 6 eV were about 1.2 eV off. The work and the dipole are unchecked. About a fifth of the library was added after this comparison: most of its magnets, ordered alloys and semimetals, every crystal of over 24 atoms, and those with Pr, Nd or a noble gas.", "properties": {"valence offset": {"bar": "missed, with a mean error in a change of 0.92 eV, against a bar of 0.35 and 1.76 for predicting no change", "least_change_taken_as_resolved": "0.95 eV"}, "conduction offset": {"bar": "missed, with a mean error in a change of 0.70 eV, against a bar of 0.35 and 1.42 for predicting no change", "least_change_taken_as_resolved": "0.95 eV"}}}, "warnings": ["Nothing tests how far the two crystals would react in time, or whether this interface could be grown. Other faces, endings or oxygen contents can give very different values."], "substrate": {"formula": "ScNbO4", "space_group": "P2/c", "lattice_lengths_A": [4.818, 5.673, 5.089], "face": "(010)", "cells_in_the_ending": 1, "outer_planes_before_relaxing": "O₂, Sc at 0.4 Å, Nb at 1.2 Å, O₂ at 1.6 Å", "on_the_relaxed_bare_face": "each element's outermost atom lies at a depth of 0.0 Å for O, 0.6 Å for Sc and 1.1 Å for Nb", "hse06_gap_eV": 5.14, "r2scan_rvv10_gap_without_spin_orbit_coupling_eV": 4.0, "spin_orbit_coupling_included": true, "bare_ionisation_energy_eV": 8.05, "bare_electron_affinity_eV": 2.92}, "film": {"formula": "HfO2", "space_group": "P4_2/nmc", "lattice_lengths_A": [3.564, 3.564, 5.152], "face": "(001)", "cells_in_the_ending": 1, "outer_planes_before_relaxing": "O, Hf at 1.0 Å, O at 2.1 Å, O at 2.6 Å", "on_the_relaxed_bare_face": "each element's outermost atom lies at a depth of 0.0 Å for O and 0.8 Å for Hf", "note": "The lattice lengths are the unstrained crystal's, and the bare levels the strained film's.", "hse06_gap_eV": 6.3, "r2scan_rvv10_gap_without_spin_orbit_coupling_eV": 5.16, "spin_orbit_coupling_included": true, "bare_ionisation_energy_eV": 8.88, "bare_electron_affinity_eV": 2.57}, "fit": "2 cells of HfO₂(001) on 1 of ScNbO₄(010), with [1-10] along [100], in 24.5 Å² and 90 atoms; the film is strained by +1.1% and −4.6% in the plane and +1.3% along its normal", "values": {"valence_offset_eV": 0.13, "conduction_offset_eV": 1.3, "work_of_separation_J_per_m2": 2.05, "shortest_distance_across_A": 2.23, "interface_dipole_eV": 0.95, "alignment": "between types I and II, as the two valence edges are nearly level"}, "standard_errors": {}, "definitions": {"valence_offset_eV": "The film's valence edge less the substrate's.", "conduction_offset_eV": "The film's conduction edge less the substrate's.", "work_of_separation_J_per_m2": "The energy to part the interface into two relaxed slabs, with the film still strained.", "shortest_distance_across_A": "The shortest distance between an atom of the substrate and one of the film.", "interface_dipole_eV": "How far joining raises the film's levels against the substrate's, from where a common vacuum level puts them."}, "search": ["the learned potential PET-MAD, with D3's dispersion, relaxed 32 placings, and has a work of separation of 1.98 J/m² for this one", "ScNbO₄ ends, before relaxing and in one cell of its face, in O₂, Sc at 0.4 Å, Nb at 1.2 Å, O₂ at 1.6 Å", "HfO₂ ends, before relaxing and in one cell of its face, in O, Hf at 1.0 Å, O at 2.1 Å, O at 2.6 Å"], "other_endings": [], "bonding": "shortest distance across 2.23 Å (O–Sc, the film's atom first); contacts within 1.17 times their covalent radii and 0.7 Å of both atoms' shortest: O–Sc 8.2 per nm² at 2.23 Å, Hf–O 8.2 per nm² at 2.24 Å", "structure": {"cell_A": [[4.818, 0.0, 0.0], [0.102, 5.088, 0.0], [0.0, 0.0, 56.0]], "symbols": "O O Sc Nb O O O O Nb Sc O O O O Sc Nb O O O O Nb Sc O O O O Sc Nb O O O O Nb Sc O O O O Sc Nb O O O O Nb Sc O O O Hf O O Hf O O Hf O O Hf O O Hf O O Hf O O Hf O O Hf O O Hf O O Hf O O Hf O O Hf O O Hf O O Hf O", "substrate_atoms": 48, "positions_from_the_learned_potential_A": [[1.34, 4.84, 7.57], [3.61, 2.81, 7.57], [4.84, 1.28, 8.23], [2.48, 3.82, 8.64], [1.36, 2.3, 9.21], [3.5, 0.25, 9.21], [3.54, 2.81, 10.35], [1.42, 4.83, 10.35], [2.44, 1.28, 10.85], [0.08, 3.82, 11.54], [3.68, 0.46, 11.98], [1.18, 2.09, 11.98], [1.23, 4.61, 13.24], [3.74, 3.02, 13.24], [0.03, 1.27, 13.63], [2.49, 3.82, 14.39], [1.4, 2.23, 14.83], [3.47, 0.31, 14.83], [3.52, 2.86, 16.02], [1.45, 4.78, 16.02], [2.43, 1.27, 16.47], [4.89, 3.82, 17.23], [3.69, 0.47, 17.62], [1.18, 2.07, 17.62], [1.23, 4.61, 18.91], [3.74, 3.02, 18.91], [0.03, 1.27, 19.3], [2.49, 3.82, 20.06], [1.4, 2.23, 20.51], [3.47, 0.31, 20.51], [3.52, 2.86, 21.7], [1.45, 4.78, 21.7], [2.43, 1.27, 22.14], [4.89, 3.82, 22.9], [3.69, 0.47, 23.3], [1.18, 2.07, 23.3], [1.24, 4.61, 24.57], [3.73, 3.01, 24.57], [0.03, 1.27, 24.94], [2.48, 3.81, 25.73], [1.39, 2.23, 26.16], [3.49, 0.3, 26.15], [3.58, 2.85, 27.35], [1.41, 4.76, 27.35], [2.45, 1.27, 27.72], [0.09, 3.8, 28.69], [3.49, 0.4, 29.03], [1.41, 2.12, 29.03], [3.6, 0.01, 48.43], [4.88, 3.82, 47.44], [1.2, 0.0, 46.5], [3.61, 0.0, 45.77], [4.82, 1.29, 44.8], [1.2, 0.03, 43.77], [3.61, 0.03, 43.18], [4.88, 3.83, 42.14], [1.19, 0.02, 41.11], [3.6, 0.02, 40.57], [4.83, 1.29, 39.54], [1.19, 0.02, 38.48], [3.6, 0.02, 37.97], [4.88, 3.83, 36.92], [1.47, 4.89, 35.98], [3.72, 0.15, 35.18], [0.03, 1.26, 33.88], [1.22, 4.74, 33.28], [3.66, 0.38, 32.19], [0.09, 3.8, 31.74], [1.21, 4.75, 30.37], [1.25, 2.55, 48.43], [2.42, 1.28, 47.44], [3.66, 2.55, 46.5], [1.25, 2.55, 45.77], [2.46, 3.83, 44.8], [3.66, 2.57, 43.77], [1.25, 2.57, 43.18], [2.42, 1.29, 42.14], [3.65, 2.56, 41.11], [1.24, 2.56, 40.57], [2.47, 3.83, 39.54], [3.65, 2.56, 38.48], [1.24, 2.56, 37.97], [2.42, 1.29, 36.92], [3.55, 2.69, 35.96], [1.21, 2.33, 35.17], [2.5, 3.8, 34.49], [3.78, 2.87, 33.28], [1.24, 2.13, 32.18], [2.45, 1.26, 30.81], [3.79, 2.86, 30.37]], "relaxed_positions_A": [[1.34, 4.84, 7.57], [3.61, 2.81, 7.57], [4.84, 1.28, 8.23], [2.48, 3.82, 8.64], [1.36, 2.3, 9.21], [3.5, 0.25, 9.21], [3.54, 2.81, 10.35], [1.42, 4.83, 10.35], [2.44, 1.28, 10.85], [0.08, 3.82, 11.54], [3.68, 0.46, 11.98], [1.18, 2.09, 11.98], [1.23, 4.61, 13.24], [3.74, 3.02, 13.24], [0.03, 1.27, 13.63], [2.49, 3.82, 14.39], [1.4, 2.23, 14.83], [3.47, 0.31, 14.83], [3.52, 2.86, 16.02], [1.45, 4.78, 16.02], [2.43, 1.27, 16.47], [4.89, 3.82, 17.23], [3.69, 0.47, 17.62], [1.18, 2.07, 17.62], [1.23, 4.61, 18.91], [3.74, 3.02, 18.91], [0.03, 1.27, 19.3], [2.49, 3.82, 20.06], [1.4, 2.23, 20.51], [3.47, 0.31, 20.51], [3.52, 2.86, 21.7], [1.45, 4.78, 21.7], [2.43, 1.27, 22.14], [4.89, 3.82, 22.9], [3.69, 0.47, 23.3], [1.18, 2.07, 23.3], [1.24, 4.61, 24.57], [3.73, 3.02, 24.57], [0.03, 1.27, 24.95], [2.48, 3.81, 25.74], [1.4, 2.22, 26.16], [3.48, 0.31, 26.16], [3.58, 2.86, 27.36], [1.41, 4.76, 27.36], [2.44, 1.27, 27.72], [0.08, 3.81, 28.7], [3.49, 0.4, 29.04], [1.4, 2.13, 29.04], [3.6, 0.01, 48.43], [4.87, 3.83, 47.44], [1.19, 0.01, 46.5], [3.6, 0.01, 45.77], [4.81, 1.29, 44.8], [1.19, 0.04, 43.77], [3.6, 0.04, 43.18], [4.87, 3.84, 42.14], [1.18, 0.03, 41.11], [3.59, 0.03, 40.58], [4.82, 1.3, 39.54], [1.18, 0.03, 38.49], [3.59, 0.03, 37.98], [4.87, 3.84, 36.92], [1.46, 4.9, 35.98], [3.71, 0.15, 35.19], [0.03, 1.26, 33.89], [1.21, 4.74, 33.29], [3.64, 0.38, 32.2], [0.09, 3.81, 31.76], [1.2, 4.75, 30.38], [1.24, 2.56, 48.43], [2.41, 1.28, 47.44], [3.65, 2.55, 46.5], [1.24, 2.56, 45.77], [2.46, 3.84, 44.8], [3.65, 2.58, 43.77], [1.24, 2.58, 43.18], [2.41, 1.3, 42.14], [3.64, 2.57, 41.11], [1.23, 2.57, 40.58], [2.46, 3.84, 39.54], [3.64, 2.57, 38.49], [1.23, 2.57, 37.98], [2.41, 1.3, 36.92], [3.56, 2.69, 35.96], [1.21, 2.34, 35.18], [2.49, 3.8, 34.5], [3.78, 2.87, 33.28], [1.24, 2.14, 32.19], [2.44, 1.26, 30.82], [3.79, 2.87, 30.38]], "largest_force_eV_per_A": 0.009}, "notes_on_the_results": {"warnings": ["In the slab of HfO₂, the elements' potentials have shifted from the bulk's by amounts that differ by 0.29 eV, and their mean places its edges."]}, "run_times": ["structure search with the learned potential PET-MAD and D3 (90 atoms): 161 s on 16 vCPUs (AMD EPYC).", "r²SCAN+rVV10 potentials and edges of a bulk crystal in our DFT code, 2 runs (6 to 12 atoms): 4 to 5 s each on 16 vCPUs (AMD EPYC).", "HSE06 band edges of a bulk crystal in our DFT code, 2 runs (6 to 12 atoms): 7 s each on 16 vCPUs (AMD EPYC).", "r²SCAN+rVV10 relaxation of a slab in our DFT code, 3 runs (42 to 90 atoms): 28 to 182 s each on 16 vCPUs (AMD EPYC).", "r²SCAN+rVV10 single point of a slab in our DFT code, 3 runs (42 to 90 atoms): 15 to 68 s each on 16 vCPUs (AMD EPYC)."]}